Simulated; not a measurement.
{"series": "Selective deposition: MoCl₅ [molybdenum pentachloride] on a layer of each inhibitor on Cu₂O(100) with 5.6 bridging OH per nm² (a model of copper's native oxide)", "what_changes": "the inhibitor", "about": "These values are gathered from the members' own records, and the series may have further members that aren't given here. A pair of members is compared in the methods that have both. The methods disagree on it if two put it in opposite orders, each by more than any stated margin, and it's otherwise too close to tell if one is within that margin. Signs are counted likewise. A percentage is null where the mean size is within the margin. Agreement between methods doesn't show that they're right.", "quantities": [{"quantity": "the whole precursor's adsorption energy on the full layer, in eV", "methods_and_checks": ["Plane-wave PAW DFT on slabs in the DFT code. Learned potentials proposed the structures, r²SCAN+rVV10 converged them, and any other method is a single point on those. Energies have no zero-point terms. Each member has the fastest of its searched reactions, by transition-state theory at 250 °C and 10 Pa, so the sort can change along the series. A product can fall back until its by-product leaves, or until a further step uses it up, which is assumed to take a second. An H atom that splits off an arriving molecule on a metal is assumed not to return. The layer is one packing in a small periodic cell, on an ideal slab, and a missing molecule repeats in every cell. A real layer has a range of gaps, and boundaries and dirt, and can spread aside to make room. A co-reactant can also change it, as by hydrolysing a silane's remaining ligands. So these numbers don't say whether a real film grows. No barrier in a layer has been checked against a measurement. Forty cases on layers were searched again, from another seed and with twice the effort. In r²SCAN+rVV10, 76 bound states moved by 0.06 eV on average (5% of the binding), and three were lower by 0.2 to 0.9 eV. 126 reactions' tops moved by 0.15 eV (13% of their mean distance from the gas's level): 12 were lower by 0.2 to 1.3 eV, and 14 higher by 0.2 to 1.0. So the fastest rate at 250 °C moved over a hundredfold on 17 of 75 faces. Both searches share their potentials and their rules for sites, and can miss the same path. These are calculated steps on ideal slabs, and no forecast of whether or where a film grows, even where the methods agree. A rule that we built on such steps called 22 of 50 published cases of selective deposition rightly (44%), where always saying “no selectivity” gets 25."], "members": [{"member": "AcOH [acetic acid]", "r²SCAN+rVV10": -0.95, "rev-vdW-DF2": -0.6, "optB88-vdW": -0.88, "HSE06-D3(BJ)": -0.76}, {"member": "BuPO₃H₂ [butylphosphonic acid]", "note": "It's held by a transfer of charge, with no bond, and so this depends on its coverage.", "r²SCAN+rVV10": -0.85, "rev-vdW-DF2": -0.64, "optB88-vdW": -0.88, "HSE06-D3(BJ)": -0.57}, {"member": "BuSH [butanethiol]", "note": "It's held by a transfer of charge, with no bond, and so this depends on its coverage.", "rev-vdW-DF2": -0.76, "optB88-vdW": -0.99, "HSE06-D3(BJ)": -0.68}, {"member": "EtOH [ethanol]", "note": "It's held by a transfer of charge, with no bond, and so this depends on its coverage.", "r²SCAN+rVV10": -1.11, "rev-vdW-DF2": -0.85, "optB88-vdW": -1.08, "HSE06-D3(BJ)": -0.8}, {"member": "Hacac [acetylacetone (enol)]", "note": "It's held by a transfer of charge, with no bond, and so this depends on its coverage.", "r²SCAN+rVV10": -1.83, "rev-vdW-DF2": -1.38, "optB88-vdW": -1.62, "HSE06-D3(BJ)": -1.6}, {"member": "SiMe₂(NMe₂)₂ [bis(dimethylamino)dimethylsilane]", "r²SCAN+rVV10": -2.51, "rev-vdW-DF2": -1.51, "optB88-vdW": -1.8, "HSE06-D3(BJ)": -2.14}, {"member": "SiMe₃(NMe₂) [(dimethylamino)trimethylsilane]", "note": "It's held by a transfer of charge, with no bond, and so this depends on its coverage.", "r²SCAN+rVV10": -1.01, "rev-vdW-DF2": -0.78, "optB88-vdW": -0.99, "HSE06-D3(BJ)": -0.79}, {"member": "aniline", "note": "It's held by a transfer of charge, with no bond, and so this depends on its coverage.", "r²SCAN+rVV10": -0.98, "rev-vdW-DF2": -0.75, "optB88-vdW": -0.99, "HSE06-D3(BJ)": -0.8}]}, {"quantity": "the energy of the fastest reaction's top on the full layer, from the reactants, in eV"}, {"quantity": "the whole precursor's adsorption energy on the layer with one molecule missing, in eV", "methods_and_checks": ["Plane-wave PAW DFT on slabs in the DFT code. Learned potentials proposed the structures, r²SCAN+rVV10 converged them, and any other method is a single point on those. Energies have no zero-point terms. Each member has the fastest of its searched reactions, by transition-state theory at 250 °C and 10 Pa, so the sort can change along the series. A product can fall back until its by-product leaves, or until a further step uses it up, which is assumed to take a second. An H atom that splits off an arriving molecule on a metal is assumed not to return. The layer is one packing in a small periodic cell, on an ideal slab, and a missing molecule repeats in every cell. A real layer has a range of gaps, and boundaries and dirt, and can spread aside to make room. A co-reactant can also change it, as by hydrolysing a silane's remaining ligands. So these numbers don't say whether a real film grows. No barrier in a layer has been checked against a measurement. Forty cases on layers were searched again, from another seed and with twice the effort. In r²SCAN+rVV10, 76 bound states moved by 0.06 eV on average (5% of the binding), and three were lower by 0.2 to 0.9 eV. 126 reactions' tops moved by 0.15 eV (13% of their mean distance from the gas's level): 12 were lower by 0.2 to 1.3 eV, and 14 higher by 0.2 to 1.0. So the fastest rate at 250 °C moved over a hundredfold on 17 of 75 faces. Both searches share their potentials and their rules for sites, and can miss the same path. These are calculated steps on ideal slabs, and no forecast of whether or where a film grows, even where the methods agree. A rule that we built on such steps called 22 of 50 published cases of selective deposition rightly (44%), where always saying “no selectivity” gets 25."], "members": [{"member": "AcOH [acetic acid]", "r²SCAN+rVV10": -1.89, "rev-vdW-DF2": -0.75, "optB88-vdW": -1.07, "HSE06-D3(BJ)": -1.52}, {"member": "BuPO₃H₂ [butylphosphonic acid]", "note": "It's held by a transfer of charge, with no bond, and so this depends on its coverage.", "r²SCAN+rVV10": -1.29, "rev-vdW-DF2": -0.94, "optB88-vdW": -1.27, "HSE06-D3(BJ)": -0.95}, {"member": "BuSH [butanethiol]", "r²SCAN+rVV10": -1.71, "rev-vdW-DF2": -0.93, "optB88-vdW": -1.19, "HSE06-D3(BJ)": -1.62}, {"member": "EtOH [ethanol]", "r²SCAN+rVV10": -1.93, "rev-vdW-DF2": -1.1, "optB88-vdW": -1.41, "HSE06-D3(BJ)": -1.79}, {"member": "Hacac [acetylacetone (enol)]", "r²SCAN+rVV10": -2.72, "rev-vdW-DF2": -1.82, "optB88-vdW": -2.17, "HSE06-D3(BJ)": -2.43}, {"member": "SiMe₂(NMe₂)₂ [bis(dimethylamino)dimethylsilane]", "r²SCAN+rVV10": -2.98, "rev-vdW-DF2": -2.18, "optB88-vdW": -2.48, "HSE06-D3(BJ)": -2.88}, {"member": "SiMe₃(NMe₂) [(dimethylamino)trimethylsilane]", "r²SCAN+rVV10": -2.44, "rev-vdW-DF2": -1.52, "optB88-vdW": -1.82, "HSE06-D3(BJ)": -2.16}, {"member": "aniline", "note": "It's held by a transfer of charge, with no bond, and so this depends on its coverage.", "r²SCAN+rVV10": -2.0, "rev-vdW-DF2": -1.41, "optB88-vdW": -1.78, "HSE06-D3(BJ)": -1.96}], "agreement": {"margin": 0.1, "all methods": {"on_each_member's_sign": {"agree": 8, "disagree": 0}, "on_each_pair's_order": {"agree": 22, "disagree": 2, "too_close_to_tell": 4}}, "rev-vdW-DF2 against r²SCAN+rVV10": {"on_each_member's_sign": {"agree": 8, "disagree": 0}, "on_each_pair's_order": {"agree": 23, "disagree": 2, "too_close_to_tell": 3}, "mean_difference": 0.789, "mean_absolute_difference_as_percent_of_the_mean_size": 37.2, "mean_absolute_difference_in_changes_between_members_as_percent_of_their_mean_size": 40.7}, "optB88-vdW against r²SCAN+rVV10": {"on_each_member's_sign": {"agree": 8, "disagree": 0}, "on_each_pair's_order": {"agree": 22, "disagree": 2, "too_close_to_tell": 4}, "mean_difference": 0.471, "mean_absolute_difference_as_percent_of_the_mean_size": 22.2, "mean_absolute_difference_in_changes_between_members_as_percent_of_their_mean_size": 41.7}, "HSE06-D3(BJ) against r²SCAN+rVV10": {"on_each_member's_sign": {"agree": 8, "disagree": 0}, "on_each_pair's_order": {"agree": 25, "disagree": 0, "too_close_to_tell": 3}, "mean_difference": 0.206, "mean_absolute_difference_as_percent_of_the_mean_size": 9.7, "mean_absolute_difference_in_changes_between_members_as_percent_of_their_mean_size": 23.0}}}, {"quantity": "the energy of the fastest reaction's top on the layer with one molecule missing, from the reactants, in eV"}]}